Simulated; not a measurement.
{"property": "local vibrational modes of a defect", "host": "Hf₀.₅Zr₀.₅O₂ in hafnia's polar orthorhombic form, with Hf and Zr in alternate (001) planes", "formula": "HfZrO4", "defect": "Si on a site of Hf paired with W on a site of Hf", "symbol": "Si_Hf–W_Hf", "charge": "+2", "space_group_of_the_host": "Pc", "series": ["Local modes of Si on a site of Hf paired with another defect, in Hf₀.₅Zr₀.₅O₂ in hafnia's polar orthorhombic form, with Hf and Zr in alternate (001) planes", "Local modes of Si_Hf–W_Hf in Hf₀.₅Zr₀.₅O₂ in hafnia's polar orthorhombic form, with Hf and Zr in alternate (001) planes, by charge", "Local modes of Si_Hf–W_Hf(+2) across hosts"], "method": "Every value is calculated by DFT, and not measured, in the plane-wave PAW program VASP 6.6.1, and is in the meta-GGA r²SCAN unless it's under another method's name. The cell has 144 sites, on the lattice of r²SCAN in our DFT code, with one mean-value k-point, a cutoff of 500 eV and the PAW files Hf_sv_GW, O_GW_new, Si, W_sv_GW and Zr_sv_GW. Its charge has a uniform background, and its forces no correction for that. Each run began with a rough one in PBEsol, from neutral atoms, whose mismatch in charge can set off a BRMIX warning there. The form and spin that it starts from were the lowest at this charge in HSE06, in a search of many sites, shapes and spins in our DFT code, on an earlier build, in which this charge is stable for some Fermi levels. That leaves out states whose carrier spreads into the host's bands. Such a search misses a lower form in about 4% of cases. r²SCAN relaxed that start, and moved the light atom (Si#1) by ±0.02 Å along three axes. The other force constants began as the perfect supercell's in r²SCAN, with guessed springs for new bonds. Those that a local mode needs were then calculated, by further moves along it, until at least 95% of it lay along calculated moves. That analysis is by our own code. To compare methods, r²SCAN, the screened hybrid HSE06 and the GGAs PBEsol and RPBE were each set to relax the defect in a cell of 96 sites with one k-point, and to move it there along the highest of those modes, up to three (only the highest of a degenerate set), allowing for a small change in their shape. All keep that one lattice. Each method's own would change its values. There is no dispersion term, spin–orbit coupling, temperature or zero-point expansion of the lattice.", "lab_check": "For modes of heavier atoms, r²SCAN passed a check against 45 measured lines in semiconductors, with none in an oxide. It found no mode for one. Its harmonic values of the rest were 2.0% off on average and 9% at worst, and its changes between defects in one host were 8% off, with the right sign in 269 of the 270 that were over 3%. HSE06 was about 2% off, and PBEsol and RPBE 3 to 4% too low. Over both H and heavier atoms, 45 isotope shifts were 4.6% off. Most of the measured lines were read in abstracts, reviews and tables, and no mode in a gap of the host's bands was among them.", "known_error": "Most defects' modes in such crystals differ by under 3% between this cell and a smaller one. But among those for which the smaller was given up, as here, they differed by up to 15%, and no cell larger than this one was tried. Harder PAW files at 950 eV changed 115 defects' modes by 0.5% on average and 7% at most. Moving every atom changed three defects' by at most 0.2%. A mode near a band's edge can count as local in one cell and not in another, and one can be missed if it's weakly localised, above all in a gap, or if it lies mostly on a displaced neighbour. Under 1,000 cm⁻¹ HSE06's values, which come from its forces, are now and then rough. ", "definitions": "A local mode here lies outside the perfect crystal's phonon bands (over 1% above their top, or in a gap and 2.5% clear of them), and has at least 30% of its kinetic energy on the light atoms and their neighbours. The defect's other atoms may have modes of their own, which are given apart, and only where they were calculated and lie over 2% above the bands. The point group is that of the atoms within about 3 Å of the defect, to 0.05 Å. Modes that it makes degenerate are given as one, at their mean, since the cell's shape and its k-points can split them, and can lower the point group too. Wavenumbers are harmonic unless they're called anharmonic, and are for each element's commonest isotope. Whether a mode shows in infrared absorption or Raman scattering isn't calculated. A light atom's force constants and own wavenumbers are with every other atom held, along its three principal axes, and aren't lines of a spectrum. Its quartiles are those of the wavenumbers among which its kinetic energy along that axis is shared once all atoms move. Inside the host's bands these are rough, since they rest mostly on the perfect crystal's force constants, and are no sharp lines. A small v is a vacancy.", "notes": ["A smaller cell, of 96 sites, was tried first and given up. A light atom's bond came out 1.4% off the search's."], "structure_in_r²SCAN": {"shape": "One Si lies 0.63 Å from a 7-fold site of Hf, with 4 O at 1.65 to 1.69 Å. One W lies on a 7-fold site of Hf, with 7 O at 1.85 to 2.24 Å. Those two atoms are 4.13 Å apart.", "point_group": "C1", "atoms_Å": {"Si#1": "0.000 0.000 0.000", "O#2": "-1.187 0.971 -0.596", "O#3": "1.410 0.663 -0.593", "O#4": "0.147 0.413 1.621", "O#5": "0.275 -1.386 -0.934", "W#6": "-3.024 -2.800 0.195"}, "largest_force_left_eV/Å": 0.01}, "electrons_in_r²SCAN": {"net_spin_μB": 0, "least_gap_within_one_spin_at_the_k_point_eV": 3.22, "energies_of_other_net_spins_above_it_unrelaxed_with_96_sites_and_one_k_point_eV": {"2 μB": 3.61}}, "top_of_the_host's_phonon_bands_in_r²SCAN": "784 cm⁻¹, from the force constants of a perfect cell of 144 sites. Those lack the long-range field of the longest longitudinal optical waves, which may lie higher, or in a gap. Without that field a gap among the optical bands can also close, and a mode in it then isn't listed.", "local_modes": [{"r²SCAN_wavenumber_cm⁻¹": 887, "degeneracy": 1, "lies": "13% above the host's phonon bands", "shares_of_its_kinetic_energy": {"O#3": 0.48, "Si#1": 0.24, "O#5": 0.13, "O#2": 0.08}, "moves_for_a_longest_of_1": {"Si#1": "-0.49 0.14 0.13", "O#2": "0.31 -0.23 0.14", "O#3": "0.78 0.61 -0.10", "O#5": "-0.06 -0.46 -0.24"}, "changes_of_bonds_with_those_moves": {"Si#1–O#2": -0.8, "Si#1–O#3": 1.35, "Si#1–O#4": -0.12, "Si#1–O#5": 0.77}, "isotopes_in_r²SCAN": [{"change": "³⁰Si in place of ²⁸Si at Si#1", "wavenumber_cm⁻¹": 882, "shift_cm⁻¹": -5.6}, {"change": "¹⁸O in place of ¹⁶O at O#3", "wavenumber_cm⁻¹": 854, "shift_cm⁻¹": -33.1}], "by_method_with_96_sites_and_one_k_point_cm⁻¹": {"r²SCAN": 891, "HSE06": 897, "PBEsol": 859, "RPBE": 858}, "methods'_range_as_%_of_their_mean": 4.4}, {"r²SCAN_wavenumber_cm⁻¹": 877, "degeneracy": 1, "lies": "12% above the host's phonon bands", "motion": "It mainly stretches O#2–Si#1.", "shares_of_its_kinetic_energy": {"O#2": 0.53, "Si#1": 0.19, "O#3": 0.17, "O#5": 0.02}, "moves_for_a_longest_of_1": {"Si#1": "0.24 -0.32 0.22", "O#2": "-0.75 0.57 -0.34", "O#3": "0.44 0.36 -0.05", "O#4": "-0.01 0.05 0.08", "O#5": "-0.07 -0.16 -0.10"}, "changes_of_bonds_with_those_moves": {"Si#1–O#2": 1.44, "Si#1–O#3": 0.53}, "isotopes_in_r²SCAN": [{"change": "³⁰Si in place of ²⁸Si at Si#1", "wavenumber_cm⁻¹": 870, "shift_cm⁻¹": -6.7}, {"change": "¹⁸O in place of ¹⁶O at O#2", "wavenumber_cm⁻¹": 849, "shift_cm⁻¹": -28.0}], "by_method_with_96_sites_and_one_k_point_cm⁻¹": {"r²SCAN": 902, "HSE06": 909, "PBEsol": 866, "RPBE": 866}, "methods'_range_as_%_of_their_mean": 4.9}, {"r²SCAN_wavenumber_cm⁻¹": 819, "degeneracy": 1, "lies": "4% above the host's phonon bands, but so near them that the longest longitudinal optical waves, which the cell lacks, may reach it", "shares_of_its_kinetic_energy": {"Si#1": 0.35, "O#4": 0.25, "O#5": 0.14, "O#3": 0.04}, "moves_for_a_longest_of_1": {"Si#1": "-0.23 -0.46 -0.74", "O#2": "0.12 -0.04 0.10", "O#3": "0.34 0.25 -0.02", "O#4": "0.06 0.28 0.96", "O#5": "0.05 0.60 0.43"}, "changes_of_bonds_with_those_moves": {"Si#1–O#2": -0.31, "Si#1–O#3": 0.5, "Si#1–O#4": 1.85, "Si#1–O#5": -1.47}, "isotopes_in_r²SCAN": [{"change": "³⁰Si in place of ²⁸Si at Si#1", "wavenumber_cm⁻¹": 809, "shift_cm⁻¹": -9.4}], "by_method_with_96_sites_and_one_k_point_cm⁻¹": {"r²SCAN": 844, "HSE06": 861, "PBEsol": 812, "RPBE": 806}, "methods'_range_as_%_of_their_mean": 6.6}], "modes_above_the_bands_on_the_defect's_other_atoms": [{"r²SCAN_wavenumber_cm⁻¹": 836, "atom_with_the_largest_share": "O (52%), 3.1 Å from the nearest light atom, with W at 1.85 Å, Zr at 2.10 Å, Zr at 2.19 Å, O at 2.36 Å, O at 2.39 Å, O at 2.50 Å, O at 2.53 Å and O at 2.61 Å"}], "light_atoms_in_r²SCAN": [{"atom": "Si#1", "neighbours_Å": {"O#2": 1.645, "O#3": 1.667, "O#4": 1.679, "O#5": 1.694}, "principal_axes": [{"axis": "0.63 -0.60 -0.49", "force_constant_eV/Å²": 40.5, "own_wavenumber_cm⁻¹": 628, "quartiles_cm⁻¹": [340, 580, 820]}, {"axis": "0.62 0.01 0.79", "force_constant_eV/Å²": 37.5, "own_wavenumber_cm⁻¹": 604, "quartiles_cm⁻¹": [340, 500, 820]}, {"axis": "0.47 0.80 -0.37", "force_constant_eV/Å²": 27.1, "own_wavenumber_cm⁻¹": 514, "quartiles_cm⁻¹": [240, 410, 690]}]}], "bonds_by_method_with_96_sites_and_one_k_point_Å": {"mean from Si#1 to O#2, O#3, O#4 and O#5": {"r²SCAN": 1.663, "HSE06": 1.659, "PBEsol": 1.677, "RPBE": 1.683}}, "host_crystal": {"primitive_cell_Å": ["0.0000 5.0511 0.0000", "-0.0077 0.0000 5.0781", "5.2654 0.0000 -0.0080"], "supercell_matrices": {"144 sites": [[-2, 1, -1], [1, -2, -1], [-1, -2, 1]], "96 sites": [[0, 0, 2], [1, 2, 0], [-2, 0, 1]]}}, "run_times": ["r²SCAN relaxation, force constants and local modes, in VASP, in the small cell (96 atoms): 8,769 s on 16 vCPUs (AMD EPYC).", "r²SCAN relaxation, force constants and local modes, in VASP, in the main cell (144 atoms): 12,165 s on 16 vCPUs (Intel Xeon).", "r²SCAN relaxation and displacements, in VASP, in the small cell (96 atoms): 4,396 s on 16 vCPUs (AMD EPYC).", "HSE06 relaxation and displacements, in VASP, in the small cell (96 atoms): 9,222 s on 32 vCPUs (AMD EPYC).", "PBEsol relaxation and displacements, in VASP, in the small cell (96 atoms): 1,308 s on 16 vCPUs (Intel Xeon).", "RPBE relaxation and displacements, in VASP, in the small cell (96 atoms): 1,487 s on 16 vCPUs (AMD EPYC).", "r²SCAN single point at another spin, in VASP, in the small cell (96 atoms): 277 s on 16 vCPUs (AMD EPYC)."]}